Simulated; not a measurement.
{"formula": "Ag4SiP8", "space_group": "I4_1/a", "property": "effective masses", "method": {"name": "r²SCAN without spin–orbit coupling or phonons, as the bare bands' conductivity masses, averaged over each edge's carriers at 300 K", "program": "The DFT code and BoltzTraP2 26.3.1", "known_error": "In our tests against HSE06 with spin–orbit coupling, r²SCAN's mean masses were 8% off for the electrons of 12 semiconductors and 13% off for the holes of nine, which were mostly too light."}, "notes": ["A carrier's mass is the harmonic mean over directions.", "The distance to the next band is the least at one k-point, among the states within 0.1 eV of the edge.", "Coordinates of k are in the reciprocal axes of the conventional cell.", "The remaining notes are on the crystal's structure and ground state.", "The gap in r²SCAN is typically 20 to 30% too narrow, by our tests."], "caution": "Some of these results are doubtful; see the notes after them.", "values": {"electron_mass_mₑ": 0.37, "electron_masses_by_direction_mₑ": {"in the ab plane": 0.36, "along c": 0.4}, "electron_density_of_states_mass_mₑ": 0.55, "effective_density_of_conduction_states_at_300_K_per_cm3": 1e+19, "conduction_bottom_at": "near k = (0, 0, 0.4)", "distance_to_the_next_conduction_band_eV": 0.37, "hole_mass_mₑ": 0.79, "hole_masses_by_direction_mₑ": {"in the ab plane": 0.7, "along c": 1.1}, "hole_density_of_states_mass_mₑ": 3.5, "effective_density_of_valence_states_at_300_K_per_cm3": 1.6e+20, "valence_top_at": "near k = (0.14, 0.7, 0.21)", "distance_to_the_next_valence_band_eV": 0.01}, "structure": {"origin_choice": 2, "cell": {"a": 12.703, "c": 6.106}, "sites": [["Ag", "16f", 0.0182, 0.057, 0.6987], ["Si", "4a", 0, 0.25, 0.125], ["P", "16f", 0.084, 0.1347, 0.3469], ["P", "16f", 0.1624, 0.4732, 0.0861]], "relaxed_in": "r²SCAN", "starting_structure": "a guess, made by putting other elements into another crystal's structure, and relaxing or resizing it with learned potentials"}, "ground_state": {"method": "r²SCAN", "program": "dft", "energy_above_hull_meV_per_atom": 7, "magnetic_order": "none"}, "notes_on_the_results": {"notes": ["HSE06 puts the valence top near k = (0.67, 0, 0), so the holes' masses may differ from these."]}, "run_times": {"this_property": ["r²SCAN single point with band energies, 6 runs (26 atoms, 24 k-points): from 14 s (bands at 28 k-points) to 55 s (bands at 320 k-points) on 16 vCPUs (AMD EPYC), summing to 3.9 min.", "r²SCAN single point with band energies (26 atoms, 24 k-points, bands at 2 k-points): 16 s on 4 vCPUs (AMD EPYC).", "BoltzTraP2, band interpolation and Boltzmann transport (26 atoms, 6 bands, 713 irreducible k-points): 17 s on 4 vCPUs (AMD EPYC).", "Together these used 65 vCPU-minutes."]}}